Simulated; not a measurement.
{"formula": "Sr2Ni4Ga3Sn", "space_group": "P-4m2", "property": "Bader charges", "method": {"name": "r²SCAN, with Bader's analysis of the density", "program": "our DFT code", "known_error": "In our tests on over 100 crystals, our DFT code's and VASP's mean charges of an element differed by 0.01 e in the median, and by about 0.3 e at most, in perchlorates, where our DFT code's match a calculation with all the electrons."}, "notes": ["Sites are numbered by element in the order of the structure's list, and are given only where an element's atoms differ by 0.05 e or more.", "A Bader charge is not an oxidation state: in a salt it's usually smaller, and in an alloy it also counts how the atoms share the space.", "Our own script averages the atoms' charges, and gives any maximum of the density on a bond between two like atoms of a non-metal or metalloid to those atoms.", "Electrons between the atoms, as in an electride, count as an atom's unless the density has a maximum there.", "The values leave out spin–orbit coupling."], "structure": {"cell": {"a": 4.31, "c": 9.876}, "sites": [["Sr", "2g", 0, 0.5, 0.2367], ["Ni", "1a", 0, 0, 0], ["Ni", "1b", 0.5, 0.5, 0], ["Ni", "2g", 0, 0.5, 0.6373], ["Ga", "1c", 0.5, 0.5, 0.5], ["Ga", "2g", 0, 0.5, 0.8886], ["Sn", "1d", 0, 0, 0.5]], "relaxed_in": "r²SCAN", "starting_structure": "a guess, made by putting other elements into a known structure and scaling its cell"}, "values": {"mean_charges_e": {"Sr": 1.36, "Ni": -0.58, "Ga": -0.12, "Sn": -0.06}, "charges_of_unlike_sites_e": {"Ni1": -0.48, "Ni2": -0.48, "Ni3": -0.67, "Ga1": -0.05, "Ga2": -0.16}, "mean_basin_volumes_Å3": {"Sr": 17.8, "Ni": 17.5, "Ga": 18.4, "Sn": 22.9}}, "ground_state": {"method": "r²SCAN", "program": "our DFT code", "energy_above_hull_meV_per_atom": 118, "magnetic_order": "none"}, "run_times": {"this_property": ["Our DFT code, r²SCAN single point with Bader charges (10 atoms, 486 k-points): 62 s on 4 vCPUs (AMD EPYC)."]}}